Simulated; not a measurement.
{"material": "Ibam Na₃AgO₂(001) on Cmc2₁ Bi₂SiO₅(100)", "family": "junctions of semiconductors and insulators", "design": {"substrate": "Bi2SiO5", "film": "Na3AgO2", "fit": 1}, "method": "One abrupt interface between two stoichiometric slabs in vacuum, at 0 K, with the film strained to the substrate. Indices are on the axes of each space group's standard setting. Each crystal was relaxed beforehand in r²SCAN+rVV10 in VASP. The learned potential PET-MAD ranked its faces and endings, and with D3 chose the arrangement, and but for magnetic metals and some other magnets set the film's thinning and inner displacements and each slab's far face, which DFT holds as they are. r²SCAN+rVV10 in our DFT code (PAW, 480 eV, dipole correction) relaxed up to 6 Å on each side of the interface, and the same atoms of each slab alone, for up to three pairs of endings. The values are those of the pair with the highest work of separation less the cost of its two cuts, which is the potential's less what the bare slabs gain in DFT. Band edges are those of the unstrained bulk crystals in HSE06, plus any spin–orbit shift, lined up by the atoms' potentials in each slab's middle, and followed to the interface along any field there. The spin–orbit shifts of Bi₂SiO₅ are HSE06's own, on that build. They're how far the whole zone's edges move, against the mean potential, when the coupling is turned on. The spin–orbit shifts of Na₃AgO₂ are from r²SCAN in VASP.", "check_against_measurements": {"summary": "The valence offsets were compared with published measurements on 103 pairs, whatever face was measured, and the conduction offsets on 40, many of them derived from measured gaps. They were 0.91 and 0.93 eV off (root mean square). Half of the valence offsets were within 0.38 eV, but 19 missed by over 1 eV, and the worst by 3.9 eV. Sorted afterwards, those with a face that is said to be made neutral by a partly filled plane, or with a warning of a field, did no better than predicting no change, and those with a gap of over 6 eV were about 1.2 eV off. The work and the dipole are unchecked. About a fifth of the library was added after this comparison: most of its magnets, ordered alloys and semimetals, every crystal of over 24 atoms, and those with Pr, Nd or a noble gas.", "properties": {"valence offset": {"bar": "missed, with a mean error in a change of 0.92 eV, against a bar of 0.35 and 1.76 for predicting no change", "least_change_taken_as_resolved": "0.95 eV"}, "conduction offset": {"bar": "missed, with a mean error in a change of 0.70 eV, against a bar of 0.35 and 1.42 for predicting no change", "least_change_taken_as_resolved": "0.95 eV"}}}, "known_limit": "Our DFT code often warns that a k-mesh, which is shifted off Γ, lacks the crystal's symmetry. For 107 bulk crystals with that warning, the HSE06 gaps were within 0.1 eV of VASP's. Its effect on the slabs is untested.", "warnings": ["Nothing tests how far the two crystals would react in time, or whether this interface could be grown. Other faces, endings or oxygen contents can give very different values."], "caution": "Some of these results are doubtful; see the notes after them.", "substrate": {"formula": "Bi2SiO5", "space_group": "Cmc2_1", "lattice_lengths_A": [15.134, 5.467, 5.31], "face": "(100)", "cells_in_the_ending": 1, "outer_planes_before_relaxing": "O₂, Bi₂ at 1.3 Å, O₂ at 2.4 Å (the cut goes through a plane of O₄, and leaves it partly filled, with O₂)", "on_the_relaxed_bare_face": "each element's outermost atom lies at a depth of 0.0 Å for O, 0.2 Å for Bi and 3.7 Å for Si", "hse06_gap_eV": 3.65, "r2scan_rvv10_gap_without_spin_orbit_coupling_eV": 3.26, "spin_orbit_coupling_included": true, "bare_ionisation_energy_eV": null, "bare_electron_affinity_eV": null}, "film": {"formula": "Na3AgO2", "space_group": "Ibam", "lattice_lengths_A": [5.398, 10.775, 5.832], "face": "(001)", "cells_in_the_ending": 1, "outer_planes_before_relaxing": "Na₃, Ag₂O₄ at 1.5 Å, Na₆ at 2.9 Å (the cut goes through a plane of Na₆, and leaves it partly filled, with Na₃)", "on_the_relaxed_bare_face": "each element's outermost atom lies at a depth of 0.0 Å for Na, 1.1 Å for Ag and 1.2 Å for O", "note": "The lattice lengths are the unstrained crystal's, and the bare levels the strained film's.", "hse06_gap_eV": 2.29, "r2scan_rvv10_gap_without_spin_orbit_coupling_eV": 1.51, "spin_orbit_coupling_included": true, "bare_ionisation_energy_eV": 2.66, "bare_electron_affinity_eV": 0.36}, "fit": "1 cell of Na₃AgO₂(001) on 2 of Bi₂SiO₅(100), with [100] along [010], in 58.1 Å² and 192 atoms; the film is strained by +1.3% and −1.4% in the plane and +0.2% along its normal", "values": {"valence_offset_eV": 1.93, "conduction_offset_eV": 0.58, "work_of_separation_J_per_m2": null, "shortest_distance_across_A": 2.1, "interface_dipole_eV": null, "alignment": "staggered (type II), with the lower conduction edge in Bi₂SiO₅ and the higher valence edge in Na₃AgO₂"}, "standard_errors": {}, "definitions": {"valence_offset_eV": "The film's valence edge less the substrate's.", "conduction_offset_eV": "The film's conduction edge less the substrate's.", "work_of_separation_J_per_m2": "The energy to part the interface into two relaxed slabs, with the film still strained.", "shortest_distance_across_A": "The shortest distance between an atom of the substrate and one of the film.", "interface_dipole_eV": "How far joining raises the film's levels against the substrate's, from where a common vacuum level puts them."}, "search": ["Bi₂SiO₅ ends, before relaxing and in one cell of its face, in O₂, Bi₂ at 1.3 Å, O₂ at 2.4 Å (the cut goes through a plane of O₄, and leaves it partly filled, with O₂)", "Na₃AgO₂ ends, before relaxing and in one cell of its face, in Na₃, Ag₂O₄ at 1.5 Å, Na₆ at 2.9 Å (the cut goes through a plane of Na₆, and leaves it partly filled, with Na₃)"], "other_endings": [], "bonding": "shortest distance across 2.10 Å (O–Bi, the film's atom first); contacts within 1.17 times their covalent radii and 0.7 Å of both atoms' shortest: O–Bi 1.7 per nm² at 2.10 Å, Na–O 10.3 per nm² at 2.21–2.53 Å", "structure": {"cell_A": [[0.0, 5.467, 0.0], [-10.62, 0.0, 0.0], [0.0, 0.0, 60.48]], "symbols": "O O Bi Bi O O Si Si O O O O Bi Bi O O O O Bi Bi O O Si Si O O O O Bi Bi O O O O Bi Bi O O Si Si O O O O Bi Bi O O O O Bi Bi O O Si Si O O O O Bi Bi O O O O Bi Bi O O Si Si O O O O Bi Bi O O O O Bi Bi O O Si Si O O O O Bi Bi O O Na Na Na Ag Ag O O O O Na Na Na Na Na Na Ag Ag O O O O Na Na Na Na Na Na Ag Ag O O O O Na Na Na Na Na Na Ag Ag O O O O Na Na Na Na Na Na Ag Ag O O O O Na Na Na Na Na Na Ag Ag O O O O Na Na Na Na Na Na Ag Ag O O O O Na Na Na Na Na Na Ag Ag O O O O Na Na Na", "substrate_atoms": 96, "positions_from_the_learned_potential_A": [[-3.63, 4.93, 6.78], [-0.98, 0.54, 6.78], [-5.39, 4.47, 7.77], [-2.73, 1.0, 7.77], [-2.16, 4.85, 9.21], [-4.81, 0.62, 9.21], [-5.04, 1.76, 10.33], [-2.39, 3.71, 10.33], [-1.17, 2.57, 10.11], [-3.83, 2.9, 10.11], [-4.97, 1.19, 11.83], [-2.32, 4.29, 11.83], [-2.63, 1.21, 12.84], [-5.29, 4.26, 12.84], [-1.2, 0.05, 14.13], [-3.86, 5.41, 14.13], [-3.86, 2.68, 14.14], [-1.2, 2.79, 14.14], [-5.29, 1.52, 15.42], [-2.63, 3.94, 15.42], [-2.26, 1.78, 16.53], [-4.92, 3.68, 16.53], [-5.03, 4.49, 17.92], [-2.37, 0.98, 17.92], [-1.13, 5.34, 17.92], [-3.79, 0.13, 17.92], [-4.92, 3.68, 19.31], [-2.26, 1.78, 19.31], [-2.63, 3.94, 20.41], [-5.29, 1.52, 20.41], [-1.2, 2.79, 21.69], [-3.86, 2.68, 21.69], [-3.86, 5.41, 21.71], [-1.2, 0.05, 21.71], [-5.29, 4.26, 22.99], [-2.63, 1.21, 22.99], [-2.23, 4.62, 24.27], [-5.1, 1.04, 24.01], [-5.06, 1.75, 25.45], [-2.37, 3.62, 25.51], [-1.14, 2.54, 25.43], [-3.8, 2.83, 25.4], [-4.7, 0.76, 26.68], [-2.35, 4.22, 27.02], [-2.08, 0.71, 27.74], [-5.2, 4.72, 28.07], [-0.78, 5.42, 29.26], [-3.67, 0.21, 29.16], [-8.94, 4.93, 6.78], [-6.29, 0.54, 6.78], [-0.08, 4.47, 7.77], [-8.04, 1.0, 7.77], [-7.47, 4.85, 9.21], [-10.12, 0.62, 9.21], [-10.35, 1.76, 10.33], [-7.7, 3.71, 10.33], [-6.48, 2.57, 10.11], [-9.14, 2.9, 10.11], [-10.28, 1.19, 11.83], [-7.63, 4.29, 11.83], [-7.94, 1.21, 12.84], [-10.6, 4.26, 12.84], [-6.51, 0.05, 14.13], [-9.17, 5.41, 14.13], [-9.17, 2.68, 14.14], [-6.51, 2.79, 14.14], [-10.6, 1.52, 15.42], [-7.94, 3.94, 15.42], [-7.57, 1.78, 16.53], [-10.23, 3.68, 16.53], [-10.34, 4.49, 17.92], [-7.68, 0.98, 17.92], [-6.44, 5.34, 17.92], [-9.1, 0.13, 17.92], [-10.23, 3.68, 19.31], [-7.57, 1.78, 19.31], [-7.94, 3.94, 20.41], [-10.6, 1.52, 20.41], [-6.51, 2.79, 21.69], [-9.17, 2.68, 21.69], [-9.17, 5.41, 21.71], [-6.51, 0.05, 21.71], [-10.6, 4.26, 22.99], [-7.94, 1.21, 22.99], [-7.64, 4.27, 24.07], [-10.15, 1.05, 24.01], [-10.33, 1.7, 25.47], [-7.71, 3.64, 25.55], [-6.43, 2.6, 25.76], [-9.09, 2.76, 25.76], [-10.45, 0.66, 26.68], [-7.55, 4.75, 26.73], [-8.61, 0.31, 28.28], [-0.36, 3.37, 29.49], [-6.6, 0.25, 29.22], [-9.0, 3.9, 29.18], [-10.07, 4.53, 53.7], [-6.84, 2.3, 53.57], [-2.68, 1.28, 53.56], [-4.76, 4.53, 52.58], [-10.07, 1.8, 52.54], [-3.36, 3.03, 52.41], [-6.14, 0.57, 52.4], [-0.87, 0.34, 52.48], [-8.65, 3.26, 52.49], [-4.75, 1.8, 51.06], [-10.06, 4.53, 50.95], [-1.98, 1.86, 50.96], [-2.21, 4.54, 51.15], [-7.53, 1.74, 50.96], [-7.3, 4.52, 51.15], [-10.07, 1.8, 49.57], [-4.76, 4.53, 49.61], [-8.64, 0.28, 49.58], [-0.87, 3.32, 49.57], [-6.21, 3.04, 49.59], [-3.31, 0.56, 49.59], [-10.07, 4.53, 48.13], [-4.76, 1.8, 48.13], [-7.31, 4.54, 48.13], [-7.52, 1.8, 48.13], [-2.21, 4.53, 48.13], [-2.0, 1.8, 48.13], [-4.76, 4.53, 46.67], [-10.07, 1.8, 46.67], [-3.32, 3.03, 46.67], [-6.2, 0.57, 46.67], [-0.89, 0.3, 46.67], [-8.62, 3.31, 46.67], [-4.76, 1.8, 45.21], [-10.07, 4.54, 45.21], [-2.0, 1.8, 45.21], [-2.21, 4.53, 45.21], [-7.52, 1.8, 45.21], [-7.31, 4.53, 45.21], [-10.07, 1.8, 43.75], [-4.76, 4.53, 43.75], [-8.63, 0.3, 43.75], [-0.89, 3.3, 43.75], [-6.2, 3.03, 43.75], [-3.31, 0.57, 43.75], [-10.07, 4.53, 42.29], [-4.76, 1.8, 42.29], [-7.31, 4.54, 42.29], [-7.52, 1.8, 42.29], [-2.21, 4.53, 42.29], [-2.0, 1.8, 42.29], [-4.76, 4.53, 40.83], [-10.07, 1.8, 40.83], [-3.32, 3.03, 40.83], [-6.2, 0.57, 40.83], [-0.89, 0.3, 40.83], [-8.62, 3.31, 40.83], [-4.76, 1.8, 39.37], [-10.07, 4.54, 39.37], [-2.0, 1.8, 39.37], [-2.21, 4.53, 39.37], [-7.52, 1.8, 39.37], [-7.31, 4.53, 39.37], [-10.07, 1.8, 37.91], [-4.76, 4.53, 37.91], [-8.63, 0.3, 37.91], [-0.89, 3.3, 37.91], [-6.2, 3.03, 37.91], [-3.31, 0.57, 37.91], [-10.07, 4.53, 36.45], [-4.76, 1.8, 36.45], [-7.31, 4.54, 36.45], [-7.52, 1.8, 36.45], [-2.21, 4.53, 36.45], [-2.0, 1.8, 36.45], [-4.75, 4.54, 35.05], [-10.07, 1.78, 34.93], [-3.28, 3.05, 35.02], [-6.2, 0.57, 35.07], [-0.88, 0.29, 34.95], [-8.66, 3.28, 34.99], [-4.81, 1.84, 33.65], [-10.06, 4.49, 33.4], [-2.0, 1.84, 33.41], [-2.26, 4.56, 33.65], [-7.51, 1.79, 33.44], [-7.3, 4.55, 33.63], [-9.97, 1.73, 31.88], [-4.78, 4.46, 32.2], [-8.64, 0.27, 32.26], [-0.71, 3.39, 31.59], [-6.16, 3.0, 32.14], [-3.49, 0.55, 32.45], [-5.14, 1.46, 30.72], [-7.57, 4.27, 30.89], [-2.27, 5.32, 30.88]], "relaxed_positions_A": [[-3.63, 4.93, 6.78], [-0.98, 0.54, 6.78], [-5.39, 4.47, 7.77], [-2.73, 1.0, 7.77], [-2.16, 4.85, 9.21], [-4.81, 0.62, 9.21], [-5.04, 1.76, 10.33], [-2.39, 3.71, 10.33], [-1.17, 2.57, 10.11], [-3.83, 2.9, 10.11], [-4.97, 1.19, 11.83], [-2.32, 4.29, 11.83], [-2.63, 1.21, 12.84], [-5.29, 4.26, 12.84], [-1.2, 0.05, 14.13], [-3.86, 5.41, 14.13], [-3.86, 2.68, 14.14], [-1.2, 2.79, 14.14], [-5.29, 1.52, 15.42], [-2.63, 3.94, 15.42], [-2.26, 1.78, 16.53], [-4.92, 3.68, 16.53], [-5.03, 4.49, 17.92], [-2.37, 0.98, 17.92], [-1.13, 5.34, 17.92], [-3.79, 0.13, 17.92], [-4.92, 3.68, 19.31], [-2.26, 1.78, 19.31], [-2.63, 3.94, 20.41], [-5.29, 1.52, 20.41], [-1.2, 2.79, 21.69], [-3.86, 2.68, 21.69], [-3.86, 5.41, 21.71], [-1.2, 0.05, 21.71], [-5.29, 4.26, 22.99], [-2.63, 1.21, 22.99], [-2.24, 4.61, 24.23], [-5.08, 1.04, 23.99], [-5.06, 1.74, 25.44], [-2.37, 3.63, 25.49], [-1.13, 2.55, 25.4], [-3.79, 2.8, 25.39], [-4.74, 0.76, 26.67], [-2.35, 4.24, 26.99], [-2.07, 0.72, 27.73], [-5.19, 4.71, 28.08], [-0.77, 5.45, 29.24], [-3.66, 0.22, 29.14], [-8.94, 4.93, 6.78], [-6.29, 0.54, 6.78], [-0.08, 4.47, 7.77], [-8.04, 1.0, 7.77], [-7.47, 4.85, 9.21], [-10.12, 0.62, 9.21], [-10.35, 1.76, 10.33], [-7.7, 3.71, 10.33], [-6.48, 2.57, 10.11], [-9.14, 2.9, 10.11], [-10.28, 1.19, 11.83], [-7.63, 4.29, 11.83], [-7.94, 1.21, 12.84], [-10.6, 4.26, 12.84], [-6.51, 0.05, 14.13], [-9.17, 5.41, 14.13], [-9.17, 2.68, 14.14], [-6.51, 2.79, 14.14], [-10.6, 1.52, 15.42], [-7.94, 3.94, 15.42], [-7.57, 1.78, 16.53], [-10.23, 3.68, 16.53], [-10.34, 4.49, 17.92], [-7.68, 0.98, 17.92], [-6.44, 5.34, 17.92], [-9.1, 0.13, 17.92], [-10.23, 3.68, 19.31], [-7.57, 1.78, 19.31], [-7.94, 3.94, 20.41], [-10.6, 1.52, 20.41], [-6.51, 2.79, 21.69], [-9.17, 2.68, 21.69], [-9.17, 5.41, 21.71], [-6.51, 0.05, 21.71], [-10.6, 4.26, 22.99], [-7.94, 1.21, 22.99], [-7.65, 4.31, 24.05], [-10.17, 1.04, 23.99], [-10.33, 1.71, 25.45], [-7.71, 3.65, 25.53], [-6.42, 2.62, 25.7], [-9.08, 2.76, 25.71], [-10.45, 0.67, 26.67], [-7.56, 4.75, 26.72], [-8.59, 0.33, 28.27], [-0.34, 3.39, 29.48], [-6.6, 0.26, 29.21], [-8.98, 3.92, 29.17], [-10.08, 4.54, 53.75], [-6.85, 2.31, 53.62], [-2.69, 1.29, 53.62], [-4.76, 4.54, 52.64], [-10.08, 1.8, 52.6], [-3.37, 3.04, 52.46], [-6.15, 0.57, 52.46], [-0.88, 0.35, 52.54], [-8.66, 3.27, 52.54], [-4.76, 1.81, 51.11], [-10.07, 4.54, 51.01], [-1.99, 1.87, 51.02], [-2.22, 4.55, 51.2], [-7.53, 1.75, 51.02], [-7.31, 4.53, 51.21], [-10.08, 1.81, 49.63], [-4.77, 4.54, 49.66], [-8.65, 0.29, 49.63], [-0.88, 3.32, 49.63], [-6.22, 3.05, 49.65], [-3.31, 0.57, 49.65], [-10.08, 4.54, 48.19], [-4.77, 1.81, 48.19], [-7.32, 4.54, 48.19], [-7.52, 1.81, 48.19], [-2.21, 4.54, 48.19], [-2.01, 1.81, 48.19], [-4.77, 4.54, 46.73], [-10.08, 1.81, 46.73], [-3.33, 3.04, 46.73], [-6.2, 0.58, 46.73], [-0.9, 0.31, 46.73], [-8.63, 3.31, 46.73], [-4.77, 1.81, 45.27], [-10.08, 4.54, 45.27], [-2.01, 1.81, 45.27], [-2.21, 4.54, 45.27], [-7.52, 1.81, 45.27], [-7.32, 4.54, 45.27], [-10.08, 1.81, 43.81], [-4.77, 4.54, 43.81], [-8.64, 0.31, 43.81], [-0.89, 3.31, 43.81], [-6.21, 3.04, 43.81], [-3.32, 0.58, 43.81], [-10.08, 4.54, 42.35], [-4.77, 1.81, 42.35], [-7.32, 4.54, 42.35], [-7.52, 1.81, 42.35], [-2.21, 4.54, 42.35], [-2.01, 1.81, 42.35], [-4.77, 4.54, 40.89], [-10.08, 1.81, 40.89], [-3.33, 3.04, 40.89], [-6.2, 0.58, 40.88], [-0.9, 0.31, 40.88], [-8.63, 3.31, 40.88], [-4.77, 1.81, 39.42], [-10.08, 4.54, 39.42], [-2.01, 1.81, 39.42], [-2.21, 4.54, 39.42], [-7.52, 1.81, 39.42], [-7.32, 4.54, 39.42], [-10.08, 1.81, 37.96], [-4.77, 4.54, 37.96], [-8.64, 0.31, 37.96], [-0.89, 3.31, 37.96], [-6.21, 3.04, 37.96], [-3.32, 0.58, 37.96], [-10.08, 4.54, 36.5], [-4.77, 1.81, 36.5], [-7.32, 4.54, 36.5], [-7.52, 1.81, 36.5], [-2.21, 4.54, 36.5], [-2.01, 1.81, 36.5], [-4.77, 4.55, 35.09], [-10.09, 1.81, 34.96], [-3.29, 3.05, 35.05], [-6.22, 0.58, 35.09], [-0.89, 0.3, 34.97], [-8.67, 3.3, 35.01], [-4.82, 1.85, 33.69], [-10.07, 4.5, 33.43], [-2.01, 1.83, 33.47], [-2.29, 4.58, 33.69], [-7.52, 1.8, 33.48], [-7.3, 4.56, 33.66], [-9.96, 1.74, 31.87], [-4.79, 4.46, 32.21], [-8.65, 0.28, 32.26], [-0.68, 3.4, 31.56], [-6.18, 3.01, 32.16], [-3.5, 0.56, 32.45], [-5.16, 1.47, 30.73], [-7.57, 4.28, 30.9], [-2.26, 5.36, 30.87]], "largest_force_eV_per_A": 0.069}, "notes_on_the_results": {"warnings": ["Bi₂SiO₅'s bare levels, and so the dipole, are those of its partly filled plane, and may be far from a real surface's. So may the line-up, where the crystals hardly bond.", "Na₃AgO₂'s bare levels, and so the dipole, are those of its partly filled plane, and may be far from a real surface's. So may the line-up, where the crystals hardly bond.", "The joined cell has rearranged, moving an atom of Bi in Bi₂SiO₅ by 1.8 Å, and another search could end elsewhere.", "Alone, the slab of Bi₂SiO₅ has rearranged, moving an atom of O by 1.8 Å. Its bare levels are that slab's, and the work is measured against it.", "The comparison with measurements had no search of the whole zone, and took every spin–orbit shift from r²SCAN, so it doesn't test how the edges of Bi₂SiO₅ are found here."], "why_null": "Values of bare_ionisation_energy_eV, bare_electron_affinity_eV, work_of_separation_J_per_m2 and interface_dipole_eV that aren't known to be sound are left out."}, "run_times": ["structure search with the learned potential PET-MAD and D3 (192 atoms): 598 s on 16 vCPUs (AMD EPYC).", "r²SCAN+rVV10 potentials and edges of a bulk crystal in our DFT code, 2 runs (12 to 16 atoms): 6 to 8 s each on 16 vCPUs (AMD EPYC).", "HSE06 band edges of a bulk crystal in our DFT code, 2 runs (12 to 16 atoms): 21 to 28 s each on 16 vCPUs (AMD EPYC, Intel Xeon).", "r²SCAN+rVV10 relaxation of a slab in our DFT code, 3 runs (96 to 192 atoms): 89 to 800 s each on 16 vCPUs (AMD EPYC).", "r²SCAN+rVV10 single point of a slab in our DFT code, 3 runs (96 to 192 atoms): 44 to 280 s each on 16 vCPUs (AMD EPYC, Intel Xeon).", "HSE06 band edges of Bi₂SiO₅, at listed points and over the zone, in our DFT code (16 atoms): 19 s on 16 vCPUs (AMD EPYC).", "HSE06 band edges of Bi₂SiO₅ over the zone, without and with spin–orbit coupling, each started from r²SCAN, in our DFT code (16 atoms): 125 s on 16 vCPUs (Intel Xeon).", "HSE06 band edges of Na₃AgO₂, at listed points and over the zone, in our DFT code (12 atoms): 15 s on 16 vCPUs (AMD EPYC)."]}